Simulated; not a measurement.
{"subject": "Segregation of F to the (10-12)[1-210] symmetric tilt boundary of Ru (hcp)", "series": ["Guests at the (10-12)[1-210] symmetric tilt boundary of Ru (hcp), in which the guest changes", "F at the grain boundaries of Ru (hcp), in which the boundary changes", "F at the (10-12)[1-210] symmetric tilt boundary of hcp metals, in which the host changes"], "method": "Plane-wave PAW r²SCAN, at a cutoff of 570 eV, with no spin–orbit coupling, zero-point energy or entropy. The periodic cell has 128 sites and one guest for every 0.69 nm² of the boundary, 8.3 Å from its images. Its size is fixed, and its second boundary, whose atoms are held, is 12.7 Å away. The learned potential PET-MAD proposed forms at the boundary from 55 starts. r²SCAN relaxed 6 of those forms, mostly the likeliest to be lowest. The perfect crystal, in a cell of 96 sites, was searched likewise. The starts had the guest both on sites and in holes, and an atom that it replaces goes to the perfect crystal. A guest beside a vacancy wasn't tried, and a large one may lie lower there. Relaxations ran to 0.015 eV/Å, looser than the program's default, on 6 k-points with a Gaussian smearing of 0.25 eV. Each energy is a single point on 36 k-points, at a smearing of 0.15 eV, with a search for lower electronic states, extrapolated to no smearing. In those the program solves a few k-points and interpolates to the rest, which isn't its default, and the search's trials take a coarser mesh. The other cells' meshes are about as dense. The other methods are such single points on r²SCAN's lowest structures, scaled to their own volume of Ru: PBEsol (510 eV, lengths × 0.9954) and RPBE (510 eV, lengths × 1.0116). Neighbours are an element's atoms up to 1.25 times as far as its nearest. A segregation energy is a form's energy less that of the guest's lowest form in the perfect crystal, so a negative one means that the boundary binds it. Whether the guest would dissolve or precipitate isn't tested.", "known_errors": "In our tests on 14 cases in metals, twice the area moved the lowest segregation energy by 0.04 eV on average (6% of the mean size, and at most 0.20 eV), and the change in the work of separation by 0.05 eV on average (5% of the mean size, and at most 0.39 eV). Harder searches on other potentials found a form over 0.05 eV lower, in the bulk or at the boundary, in none of 40 random cases, and on the faces in 1 of 40.", "lab_check": "This sort missed its lab check, of segregation energies in metals. Differences between guests' enthalpies in one metal were off by 0.43 eV, or 139% of their measured size. The median of three of our higher-energy boundaries stood for a polycrystal. Ours is the lowest site's energy at 0 K, while a measurement is made hot, and averages over many sites.", "clean_boundary": {"method": "r²SCAN", "crystal": "hcp", "disorientation_deg": 84.59, "energy_J_m2": 0.97, "excess_volume_A": 0.09, "work_of_separation_J_m2": 5.69, "roomiest_hole_radius_A": 1.89, "roomiest_hole_radius_in_the_bulk_A": 1.89, "repeat_in_coincidence_cells": 1, "found_by": "A search of 2,447 trials on interatomic potentials, ranked by the learned PET-MAD, varied the grains' slide, the boundary's number of atoms and its repeat, at the crystal's composition. r²SCAN relaxed the lowest candidates, and this is the lowest of those that ended soundly, or the simplest that ties with it."}, "in_the_perfect_crystal": [{"form": "in place of Ru", "r²SCAN": {"site_without_the_guest": {"neighbours": "12 Ru at a mean 2.67 Å", "Voronoi_volume_A3": 13.5}, "guest_off_that_site_A": 0.73, "guest_to_neighbours_A": {"Ru": [2.14, 2.15, 2.15]}, "guest_Voronoi_volume_A3": 13.5, "largest_move_of_the_host_A": 0.06, "guest_Bader_charge_e": -0.68}}, {"form": "interstitial", "r²SCAN": {"nearest_site_of_the_clean_cell_A": 1.68, "guest_to_neighbours_A": {"Ru": [1.99, 1.99, 1.99, 2.32, 2.32, 2.32]}, "guest_Voronoi_volume_A3": 9.9, "largest_move_of_the_host_A": 0.3, "guest_Bader_charge_e": -0.73, "above_the_lowest_eV": 1.62}}], "at_the_boundary": [{"form": "in place of Ru, 0.3 Å from the plane (the tightest site)", "such_places_per_nm2": 5.84, "r²SCAN": {"site_without_the_guest": {"neighbours": "11 Ru at a mean 2.61 Å", "Voronoi_volume_A3": 12.9}, "guest_off_that_site_A": 0.65, "guest_to_neighbours_A": {"Ru": [2.14, 2.14, 2.16, 2.61, 2.62]}, "guest_Voronoi_volume_A3": 12.9, "largest_move_of_the_host_A": 0.17, "guest_Bader_charge_e": -0.7, "segregation_energy_eV": -1.14}}, {"form": "in place of Ru, 1.9 Å from the plane", "such_places_per_nm2": 11.68, "r²SCAN": {"site_without_the_guest": {"neighbours": "12 Ru at a mean 2.69 Å", "Voronoi_volume_A3": 13.6}, "guest_off_that_site_A": 0.57, "guest_to_neighbours_A": {"Ru": [2.18, 2.18, 2.62, 2.62, 2.66, 2.67]}, "guest_Voronoi_volume_A3": 13.7, "largest_move_of_the_host_A": 0.18, "guest_Bader_charge_e": -0.71, "segregation_energy_eV": -0.83}}, {"form": "in place of Ru, on the plane (the roomiest site)", "such_places_per_nm2": 5.84, "r²SCAN": {"site_without_the_guest": {"neighbours": "13 Ru at a mean 2.79 Å", "Voronoi_volume_A3": 14.8}, "guest_off_that_site_A": 0.68, "guest_to_neighbours_A": {"Ru": [2.13, 2.26, 2.55, 2.55]}, "guest_Voronoi_volume_A3": 14.9, "largest_move_of_the_host_A": 0.09, "guest_Bader_charge_e": -0.7, "segregation_energy_eV": -0.8}}, {"form": "interstitial, 0.9 Å from the plane", "such_places_per_nm2": 11.68, "r²SCAN": {"nearest_site_of_the_clean_cell_A": 1.65, "guest_to_neighbours_A": {"Ru": [2.05, 2.06, 2.11, 2.23, 2.56, 2.56]}, "guest_Voronoi_volume_A3": 11.2, "largest_move_of_the_host_A": 0.47, "guest_Bader_charge_e": -0.72, "segregation_energy_eV": -0.74}}, {"form": "in place of Ru, 1.7 Å from the plane", "such_places_per_nm2": 11.68, "r²SCAN": {"site_without_the_guest": {"neighbours": "12 Ru at a mean 2.68 Å", "Voronoi_volume_A3": 13.6}, "guest_off_that_site_A": 0.65, "guest_to_neighbours_A": {"Ru": [2.14, 2.14]}, "guest_Voronoi_volume_A3": 13.9, "largest_move_of_the_host_A": 0.2, "guest_Bader_charge_e": -0.7, "segregation_energy_eV": -0.58}}, {"form": "in place of Ru, 2.3 Å from the plane", "such_places_per_nm2": 11.68, "r²SCAN": {"site_without_the_guest": {"neighbours": "12 Ru at a mean 2.68 Å", "Voronoi_volume_A3": 13.6}, "guest_off_that_site_A": 0.77, "guest_to_neighbours_A": {"Ru": [2.12, 2.12, 2.56, 2.63, 2.63]}, "guest_Voronoi_volume_A3": 14.0, "largest_move_of_the_host_A": 0.29, "guest_Bader_charge_e": -0.7, "segregation_energy_eV": -0.53}}], "lowest_form": {"segregation_energy_eV": {"r²SCAN": -1.14, "PBEsol": -1.17, "RPBE": -1.03}, "agreement": "The methods agree on the sign. In r²SCAN, PBEsol and RPBE the boundary binds the guest. They span 0.14 eV, or 12% of the largest."}, "cohesion": {"method": "The cell is parted at the weakest cut that was found for the clean boundary (others may be as weak) by 13 Å of vacuum, with a dipole correction, and relaxed. The change in the work of separation is the guest's energy on the faces less that in its lowest form at the boundary (Rice and Wang's measure), so a positive one strengthens it and a negative one embrittles it. This is ideal brittle parting, with no plasticity, and it matters only as far as the guest gathers there. r²SCAN relaxed 4 of the potential's forms on the faces.", "lab_check": "This sort passed its lab check, of the sign of a guest's effect on cohesion in metals. Most of those measurements are loose, and the size of the change is unchecked.", "with_the_guest_in_its_lowest_form_on_or_just_under_either_face": {"form": "added, 1.5 Å beyond the outermost plane of a face", "r²SCAN": {"guest_to_neighbours_A": {"Ru": [2.07, 2.07]}, "largest_move_of_the_host_A": 0.12, "guest_Bader_charge_e": -0.66, "change_in_work_function_eV": 0.38, "segregation_energy_eV": -5.54}, "change_in_work_of_separation_eV_per_guest": {"r²SCAN": -4.4, "PBEsol": -4.59, "RPBE": -4.43}, "at_this_coverage": {"r²SCAN": {"J_m2": -1.03, "percent_of_the_clean_work": -18.1}}, "agreement": "The methods agree on the sign. In r²SCAN, PBEsol and RPBE it lowers the work of separation of the boundary. They span 0.19 eV, or 4% of the largest."}, "with_the_guest_left_where_that_cut_finds_it": {"form": "1.5 Å beyond the outermost plane of a face, with one Ru site left empty 4.8 Å away", "r²SCAN": {"site_without_the_guest": {"neighbours": "9 Ru at a mean 2.64 Å"}, "guest_off_that_site_A": 4.84, "guest_to_neighbours_A": {"Ru": [2.08, 2.08]}, "largest_move_of_the_host_A": 0.13, "guest_Bader_charge_e": -0.66, "change_in_work_function_eV": 0.3, "segregation_energy_eV": -4.02}, "change_in_work_of_separation_eV_per_guest": {"r²SCAN": -2.88, "PBEsol": -2.92, "RPBE": -3.05}, "at_this_coverage": {"r²SCAN": {"J_m2": -0.67, "percent_of_the_clean_work": -11.8}}, "agreement": "The methods agree on the sign. In r²SCAN, PBEsol and RPBE it lowers the work of this parting, which isn't the easiest. They span 0.17 eV, or 6% of the largest."}}, "structure": {"about": "The lowest form at the boundary, relaxed in r²SCAN, in Å, from the guest outwards. The boundary is normal to z.", "cell": [[5.408, 6.333, 0.0], [-5.408, 6.333, 0.0], [0.0, 0.0, 25.388]], "atoms": "F 0.00 0.00 0.00; Ru 1.39 0.26 -1.61; Ru -1.39 0.26 -1.61; Ru 0.00 2.11 0.47; Ru 1.32 0.28 2.24; Ru -1.32 0.28 2.24; Ru -2.78 -0.57 0.34; Ru 2.78 -0.57 0.34; Ru -1.36 -2.42 -0.99; Ru 1.36 -2.42 -0.99; Ru -1.35 -2.40 1.62; Ru 1.35 -2.40 1.62; Ru -2.68 2.02 0.33; Ru 2.69 2.02 0.33; Ru 0.00 -1.46 -3.08; Ru 0.00 2.28 -2.58; Ru 0.00 2.29 3.23; Ru 0.00 -1.44 3.72; Ru -1.34 3.91 -0.98; Ru 1.34 3.91 -0.98; Ru 0.00 -4.27 0.32; Ru -2.70 -1.46 -3.11; Ru 2.70 -1.46 -3.11; Ru 4.05 0.30 -1.63; Ru -4.05 0.30 -1.63; Ru 2.70 2.30 -2.57; Ru -2.70 2.30 -2.57; Ru -1.36 0.54 -4.18; Ru 1.36 0.54 -4.18; Ru -1.34 3.94 1.64; Ru 1.34 3.94 1.64; Ru -4.08 0.32 2.29; Ru 4.08 0.32 2.29; Ru 0.00 -4.03 -2.59; Ru 2.71 2.30 3.21; Ru -2.71 2.31 3.21; Ru -2.70 -1.45 3.75; Ru 2.70 -1.45 3.75; Ru 1.35 0.55 4.81; Ru -1.36 0.55 4.81; Ru 0.00 -4.01 3.24; Ru 0.00 4.87 -3.12; Ru 1.35 3.12 -4.69; Ru -1.35 3.12 -4.69; Ru 0.00 5.79 0.31; Ru -1.36 -3.21 -4.70; Ru 1.36 -3.21 -4.70; Ru 0.00 -1.20 -5.74; Ru -4.06 0.54 -4.21; Ru 4.06 0.54 -4.21; Ru 0.00 4.89 3.78; Ru 1.36 3.13 5.33; Ru -1.36 3.13 5.33; Ru 4.05 0.55 4.85; Ru -4.05 0.55 4.85; Ru 1.36 -3.20 5.34; Ru -1.36 -3.20 5.34; Ru 0.00 1.40 -6.28; Ru 2.70 -1.20 -5.74; Ru -2.71 -1.20 -5.74; Ru 0.00 -1.19 6.38; Ru 2.70 1.41 -6.29; Ru -2.70 1.41 -6.29; Ru 2.70 -1.18 6.39; Ru -2.70 -1.18 6.39; Ru 0.00 1.40 6.91; Ru 2.70 1.41 6.93; Ru -2.70 1.41 6.93; Ru 0.00 5.14 -5.75; Ru 1.35 -0.32 -7.83; Ru -1.35 -0.32 -7.83; Ru 0.00 -4.92 -6.29; Ru 1.35 -2.91 -7.34; Ru -1.35 -2.91 -7.34; Ru 0.00 5.14 6.39; Ru 1.35 3.42 -7.34; Ru -1.35 3.42 -7.34; Ru 0.00 -4.91 6.94; Ru -1.35 -0.32 8.48; Ru 1.35 -0.32 8.48; Ru 1.35 -2.91 7.98; Ru -1.35 -2.91 7.98; Ru 1.35 3.43 7.99; Ru -1.35 3.43 7.99; Ru 4.05 -0.32 -7.84; Ru -4.06 -0.32 -7.84; Ru 0.00 1.67 -8.92; Ru 4.05 -0.32 8.48; Ru -4.06 -0.32 8.48; Ru 2.70 1.67 -8.92; Ru -2.70 1.67 -8.92; Ru 0.00 -2.08 -9.45; Ru 0.00 1.67 9.56; Ru 2.70 -2.08 -9.45; Ru -2.71 -2.08 -9.45; Ru 0.00 -4.67 -8.92; Ru 2.70 1.67 9.57; Ru -2.70 1.67 9.57; Ru 0.00 -2.08 10.09; Ru 0.00 4.25 -9.45; Ru 1.35 -0.08 -10.42; Ru -1.35 -0.08 -10.42; Ru 0.00 -4.66 9.57; Ru 2.70 -2.08 10.09; Ru -2.71 -2.08 10.09; Ru 0.00 4.25 10.09; Ru 1.35 -0.08 11.06; Ru -1.35 -0.08 11.06; Ru 4.05 -0.08 -10.42; Ru -4.06 -0.08 -10.42; Ru 1.35 2.65 -11.06; Ru -1.35 2.65 -11.06; Ru 1.35 -3.69 -11.06; Ru -1.35 -3.69 -11.06; Ru 4.05 -0.08 11.06; Ru -4.06 -0.08 11.06; Ru 1.35 2.65 11.71; Ru -1.35 2.65 11.71; Ru 1.35 -3.69 11.71; Ru -1.35 -3.69 11.71; Ru 0.00 0.80 -12.37; Ru 0.00 -1.79 -12.37; Ru 2.70 0.80 -12.37; Ru -2.71 0.79 -12.37; Ru 2.70 -1.79 -12.37; Ru -2.71 -1.80 -12.37; Ru 0.00 4.54 -12.37; Ru 0.00 -5.54 -12.37"}, "run_times": ["relaxations with the learned potential PET-MAD, which propose the guest's sites, 3 runs (96 to 128 atoms): 73 to 496 s each on 16 vCPUs (AMD EPYC).", "r²SCAN relaxation, 6 runs (96 to 97 atoms): 98 to 581 s each on 8 vCPUs (AMD EPYC).", "r²SCAN single point, with a search for lower electronic states, in the DFT code, 10 runs (96 to 129 atoms): 32 to 79 s each on one H200.", "PBEsol stresses of the perfect crystal, for its lattice, in the DFT code (2 atoms): 13 s on 16 vCPUs (AMD EPYC).", "PBEsol single point, with a search for lower electronic states, in the DFT code, 2 runs (96 atoms): 569 to 677 s each on 8 vCPUs (AMD EPYC).", "RPBE stresses of the perfect crystal, for its lattice, in the DFT code (2 atoms): 13 s on 16 vCPUs (AMD EPYC).", "RPBE single point, with a search for lower electronic states, in the DFT code, 2 runs (96 atoms): 547 to 587 s each on 8 vCPUs (AMD EPYC).", "r²SCAN relaxation, 8 runs (128 atoms): 12 to 25 s each on one H200.", "r²SCAN relaxation, 7 runs (128 to 129 atoms): 13 to 29 s each on one H100.", "r²SCAN single point, with a search for lower electronic states, in the DFT code, 3 runs (128 to 129 atoms): 48 to 56 s each on one H100.", "PBEsol single point, with a search for lower electronic states, in the DFT code, 4 runs (128 atoms): 30 to 38 s each on one H100.", "RPBE single point, with a search for lower electronic states, in the DFT code, 4 runs (128 to 129 atoms): 27 to 42 s each on one H200.", "RPBE single point, with a search for lower electronic states, in the DFT code (128 atoms): 25 s on one H100.", "PBEsol single point, with a search for lower electronic states, in the DFT code (129 atoms): 35 s on one H200."]}